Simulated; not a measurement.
{"formula": "Ba3YB24", "space_group": "P4/mmm", "property": "plasma frequency and Fermi velocity", "method": {"name": "r²SCAN", "program": "The DFT code and BoltzTraP2 26.3.1", "known_error": "In our tests on 28 metals, its plasma frequencies missed the measured ones by 13% in the median and were mostly too high, most of all in the magnets Fe and FeSn, at 1.7 and 2.6 times the measured."}, "notes": ["BoltzTraP2 interpolated the bands from 468 irreducible k-points. The sums over the Fermi surface are at 300 K, without spin–orbit coupling. The plasma frequency is Drude's, unscreened. All electrons are taken to have one mean free path λ, which isn't calculated. Correlations that make electrons heavier are left out."], "structure": {"cell": {"a": 4.217, "c": 16.887}, "sites": [["Ba", "1a", 0, 0, 0], ["Ba", "2g", 0, 0, 0.2514], ["Y", "1b", 0, 0, 0.5], ["B", "2h", 0.5, 0.5, 0.0521], ["B", "2h", 0.5, 0.5, 0.2008], ["B", "2h", 0.5, 0.5, 0.3045], ["B", "2h", 0.5, 0.5, 0.4517], ["B", "8t", 0.2023, 0.5, 0.3795], ["B", "8t", 0.2044, 0.5, 0.1264]], "relaxed_in": "r²SCAN", "starting_structure": "a guess, made by putting other elements into another crystal's structure, and relaxing or resizing it with learned potentials"}, "values": {"plasma_frequency_eV": 2.71, "rms_fermi_velocity_1e5_m_per_s": 7.79, "resistivity_times_mean_free_path_1e-16_ohm_m2": 53.6, "lowest_plasma_frequency_eV": 1.57, "highest_plasma_frequency_eV": 3.12, "resistivity_times_mean_free_path_along_best_axis_1e-16_ohm_m2": 41.2, "resistivity_times_mean_free_path_along_worst_axis_1e-16_ohm_m2": 135}, "ground_state": {"method": "r²SCAN", "program": "dft", "energy_above_hull_meV_per_atom": 0, "magnetic_order": "none"}, "notes_on_the_results": {"notes": ["The plasma frequency is 3.12 eV in the ab plane and 1.57 along c, with a root mean square of 2.71. On their own k-mesh, these sums have 0.050 states per eV and atom at the Fermi level.", "The resistivity times λ is 41.2 × 10⁻¹⁶ Ω m² in the ab plane and 135 along c, with a harmonic mean of 53.6."]}, "run_times": {"this_property": ["r²SCAN single point with band energies, 7 runs (28 atoms, 196 k-points): from 7 s (bands at 40 k-points) to 23 s (bands at 468 k-points) on 16 vCPUs (AMD EPYC), summing to 2.0 min.", "BoltzTraP2, band interpolation and Boltzmann transport, 4 runs (28 atoms, 3 bands): from 3 s (198 irreducible k-points) to 5 s (468 irreducible k-points) on 4 vCPUs (AMD EPYC), summing to 17 s.", "Together these used 34 vCPU-minutes."]}}